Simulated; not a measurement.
{"series": "Pt clusters on Ir(111)", "what_changes": "the number of atoms", "about": "These values are gathered from the members' own records, and the series may have further members that aren't given here. A pair of members is compared in the methods that have both. The methods disagree on it if two put it in opposite orders, each by more than any stated margin, and it's otherwise too close to tell if one is within that margin. Signs are counted likewise. A percentage is null where the mean size is within the margin. Agreement between methods doesn't show that they're right.", "quantities": [{"quantity": "heaped less flat, for the whole cluster (positive if flat is lower), in eV", "methods_and_checks": ["Slab DFT in our DFT code, on the lowest flat and heaped clusters that a search with learned potentials and DFT found. Each semilocal method relaxed those, and any hybrid's or VASP's values are single points. A positive binding is a gain. One that breaks or much stretches a bond of the slab counts as reacted, and is used only where no other was found, or where most clusters react. A cluster is heaped if an atom sits on top of others, or stands over 1.2 Å above one and clearly further from the slab, so an upright one counts. Any other is called flat, and can be tilted, puckered or even three-dimensional. Either may be a saddle. This method missed our own marks against measurements. In r²SCAN+rVV10, dimers' binding on metals had a median error of 47% (0.09 eV; always guessing the measured median gives 34%), too strong in 6 of 14, with the right sign in 10 of 11 changes over 0.1 eV. Lone atoms' binding, nearly all on metals, had a median error of 26% (0.53 eV; always guessing the measured median gives 15%), too strong in 21 of 26, with the right sign in 48 of 62 changes over 0.1 eV. Whether the flat cluster of six is the lower gave the observed wetting in 50 of 59 pairs, and wrongly said 'wets' in 9 and 'does not wet' in 0, while guessing that metals alone are wetted gets 50. No nitride, silica or passivated face was among these. The search can miss a form's lowest cluster, and the slab, its mesh or a sheet's cell can be too small. A search of twice the effort from another seed, on 25 random pairs whose surface mostly stays intact, ended over 0.1 eV lower for 8 of 129 structures and as much higher for 1 (by at most 1.2 eV, or 11% of that one's binding against free atoms). It found 6 forms that the first hadn't, and missed 3. With a denser mesh (and a metal one layer thicker) or a wider sheet, the binding per atom of 12 clusters of four against free atoms moved by at most 0.09 eV (2%). Heaped less flat moved by at most 0.11 eV (10% of its mean size), but for one case whose new search missed the lowest heap, by 2.0 eV."], "members": [{"member": "2 atoms", "note": "Its own record lists doubts.", "r²SCAN+rVV10": 2.64, "RPBE": 1.96, "PBEsol": 2.54}, {"member": "3 atoms", "note": "Its own record lists doubts.", "r²SCAN+rVV10": 1.6, "RPBE": 1.21, "PBEsol": 1.61}, {"member": "4 atoms", "note": "Its own record lists doubts.", "r²SCAN+rVV10": 0.86, "RPBE": 0.64, "PBEsol": 0.91}, {"member": "5 atoms", "note": "Its own record lists doubts.", "r²SCAN+rVV10": 0.89, "RPBE": 0.63, "PBEsol": 0.88}, {"member": "6 atoms", "note": "Its own record lists doubts.", "r²SCAN+rVV10": 1.11, "RPBE": 0.95, "PBEsol": 1.11}], "agreement": {"margin": 0.05, "all methods": {"on_each_member's_sign": {"agree": 5, "disagree": 0}, "on_each_pair's_order": {"agree": 9, "disagree": 0, "too_close_to_tell": 1}}, "RPBE against r²SCAN+rVV10": {"on_each_member's_sign": {"agree": 5, "disagree": 0}, "on_each_pair's_order": {"agree": 9, "disagree": 0, "too_close_to_tell": 1}, "mean_difference": -0.342, "mean_absolute_difference_as_percent_of_the_mean_size": 24.1, "mean_absolute_difference_in_changes_between_members_as_percent_of_their_mean_size": 28.3}, "PBEsol against r²SCAN+rVV10": {"on_each_member's_sign": {"agree": 5, "disagree": 0}, "on_each_pair's_order": {"agree": 9, "disagree": 0, "too_close_to_tell": 1}, "mean_difference": -0.01, "mean_absolute_difference_as_percent_of_the_mean_size": 2.4, "mean_absolute_difference_in_changes_between_members_as_percent_of_their_mean_size": 7.5}}}, {"quantity": "binding of the last atom, against a lone adatom, in eV", "methods_and_checks": ["Slab DFT in our DFT code, on the lowest flat and heaped clusters that a search with learned potentials and DFT found. Each semilocal method relaxed those, and any hybrid's or VASP's values are single points. A positive binding is a gain. One that breaks or much stretches a bond of the slab counts as reacted, and is used only where no other was found, or where most clusters react. A cluster is heaped if an atom sits on top of others, or stands over 1.2 Å above one and clearly further from the slab, so an upright one counts. Any other is called flat, and can be tilted, puckered or even three-dimensional. Either may be a saddle. This method missed our own marks against measurements. In r²SCAN+rVV10, dimers' binding on metals had a median error of 47% (0.09 eV; always guessing the measured median gives 34%), too strong in 6 of 14, with the right sign in 10 of 11 changes over 0.1 eV. Lone atoms' binding, nearly all on metals, had a median error of 26% (0.53 eV; always guessing the measured median gives 15%), too strong in 21 of 26, with the right sign in 48 of 62 changes over 0.1 eV. Whether the flat cluster of six is the lower gave the observed wetting in 50 of 59 pairs, and wrongly said 'wets' in 9 and 'does not wet' in 0, while guessing that metals alone are wetted gets 50. No nitride, silica or passivated face was among these. The search can miss a form's lowest cluster, and the slab, its mesh or a sheet's cell can be too small. A search of twice the effort from another seed, on 25 random pairs whose surface mostly stays intact, ended over 0.1 eV lower for 8 of 129 structures and as much higher for 1 (by at most 1.2 eV, or 11% of that one's binding against free atoms). It found 6 forms that the first hadn't, and missed 3. With a denser mesh (and a metal one layer thicker) or a wider sheet, the binding per atom of 12 clusters of four against free atoms moved by at most 0.09 eV (2%). Heaped less flat moved by at most 0.11 eV (10% of its mean size), but for one case whose new search missed the lowest heap, by 2.0 eV."], "members": [{"member": "2 atoms", "note": "Its own record lists doubts.", "r²SCAN+rVV10": 0.31, "RPBE": 0.2, "PBEsol": 0.37}, {"member": "3 atoms", "note": "Its own record lists doubts.", "r²SCAN+rVV10": 0.69, "RPBE": 0.53, "PBEsol": 0.72}, {"member": "4 atoms", "note": "Its own record lists doubts.", "r²SCAN+rVV10": 0.41, "RPBE": 0.23, "PBEsol": 0.51}, {"member": "5 atoms", "note": "Its own record lists doubts.", "r²SCAN+rVV10": 0.8, "RPBE": 0.53, "PBEsol": 0.93}, {"member": "6 atoms", "note": "Its own record lists doubts.", "r²SCAN+rVV10": 1.0, "RPBE": 0.75, "PBEsol": 1.06}], "agreement": {"margin": 0.05, "all methods": {"on_each_member's_sign": {"agree": 5, "disagree": 0}, "on_each_pair's_order": {"agree": 8, "disagree": 0, "too_close_to_tell": 2}}, "RPBE against r²SCAN+rVV10": {"on_each_member's_sign": {"agree": 5, "disagree": 0}, "on_each_pair's_order": {"agree": 8, "disagree": 0, "too_close_to_tell": 2}, "mean_difference": -0.194, "mean_absolute_difference_as_percent_of_the_mean_size": 30.2, "mean_absolute_difference_in_changes_between_members_as_percent_of_their_mean_size": 23.2}, "PBEsol against r²SCAN+rVV10": {"on_each_member's_sign": {"agree": 5, "disagree": 0}, "on_each_pair's_order": {"agree": 10, "disagree": 0}, "mean_difference": 0.076, "mean_absolute_difference_as_percent_of_the_mean_size": 11.8, "mean_absolute_difference_in_changes_between_members_as_percent_of_their_mean_size": 13.6}}}, {"quantity": "energy per atom over the bulk metal, in eV", "methods_and_checks": ["Slab DFT in our DFT code, on the lowest flat and heaped clusters that a search with learned potentials and DFT found. Each semilocal method relaxed those, and any hybrid's or VASP's values are single points. A positive binding is a gain. One that breaks or much stretches a bond of the slab counts as reacted, and is used only where no other was found, or where most clusters react. A cluster is heaped if an atom sits on top of others, or stands over 1.2 Å above one and clearly further from the slab, so an upright one counts. Any other is called flat, and can be tilted, puckered or even three-dimensional. Either may be a saddle. This method missed our own marks against measurements. In r²SCAN+rVV10, dimers' binding on metals had a median error of 47% (0.09 eV; always guessing the measured median gives 34%), too strong in 6 of 14, with the right sign in 10 of 11 changes over 0.1 eV. Lone atoms' binding, nearly all on metals, had a median error of 26% (0.53 eV; always guessing the measured median gives 15%), too strong in 21 of 26, with the right sign in 48 of 62 changes over 0.1 eV. Whether the flat cluster of six is the lower gave the observed wetting in 50 of 59 pairs, and wrongly said 'wets' in 9 and 'does not wet' in 0, while guessing that metals alone are wetted gets 50. No nitride, silica or passivated face was among these. The search can miss a form's lowest cluster, and the slab, its mesh or a sheet's cell can be too small. A search of twice the effort from another seed, on 25 random pairs whose surface mostly stays intact, ended over 0.1 eV lower for 8 of 129 structures and as much higher for 1 (by at most 1.2 eV, or 11% of that one's binding against free atoms). It found 6 forms that the first hadn't, and missed 3. With a denser mesh (and a metal one layer thicker) or a wider sheet, the binding per atom of 12 clusters of four against free atoms moved by at most 0.09 eV (2%). Heaped less flat moved by at most 0.11 eV (10% of its mean size), but for one case whose new search missed the lowest heap, by 2.0 eV."], "members": [{"member": "2 atoms", "note": "Its own record lists doubts.", "r²SCAN+rVV10": 0.79, "RPBE": 0.51, "PBEsol": 0.83}, {"member": "3 atoms", "note": "Its own record lists doubts.", "r²SCAN+rVV10": 0.61, "RPBE": 0.36, "PBEsol": 0.66}, {"member": "4 atoms", "note": "Its own record lists doubts.", "r²SCAN+rVV10": 0.59, "RPBE": 0.37, "PBEsol": 0.62}, {"member": "5 atoms", "note": "Its own record lists doubts.", "r²SCAN+rVV10": 0.5, "RPBE": 0.31, "PBEsol": 0.51}, {"member": "6 atoms", "note": "Its own record lists doubts.", "r²SCAN+rVV10": 0.41, "RPBE": 0.23, "PBEsol": 0.42}], "agreement": {"margin": 0.04, "all methods": {"on_each_member's_sign": {"agree": 5, "disagree": 0}, "on_each_pair's_order": {"agree": 9, "disagree": 0, "too_close_to_tell": 1}}, "RPBE against r²SCAN+rVV10": {"on_each_member's_sign": {"agree": 5, "disagree": 0}, "on_each_pair's_order": {"agree": 9, "disagree": 0, "too_close_to_tell": 1}, "mean_difference": -0.224, "mean_absolute_difference_as_percent_of_the_mean_size": 38.6, "mean_absolute_difference_in_changes_between_members_as_percent_of_their_mean_size": 29.9}, "PBEsol against r²SCAN+rVV10": {"on_each_member's_sign": {"agree": 5, "disagree": 0}, "on_each_pair's_order": {"agree": 9, "disagree": 0, "too_close_to_tell": 1}, "mean_difference": 0.028, "mean_absolute_difference_as_percent_of_the_mean_size": 4.8, "mean_absolute_difference_in_changes_between_members_as_percent_of_their_mean_size": 12.6}}}]}